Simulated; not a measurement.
{"formula": "V4SiAs2", "space_group": "I4/mcm", "property": "Bader charges", "method": {"name": "r²SCAN, with Bader's analysis of the density", "program": "our DFT code", "known_error": "In our tests on over 100 crystals, our DFT code's and VASP's mean charges of an element differed by 0.01 e in the median, and by about 0.3 e at most, in perchlorates, where our DFT code's match a calculation with all the electrons."}, "notes": ["A Bader charge is not an oxidation state: in a salt it's usually smaller, and in an alloy it also counts how the atoms share the space.", "Our own script averages the atoms' charges, and gives any maximum of the density on a bond between two like atoms of a non-metal or metalloid to those atoms.", "Electrons between the atoms, as in an electride, count as an atom's unless the density has a maximum there.", "The remaining notes are on the crystal's structure and ground state.", "r²SCAN can give a metal moments that are too large, or that the real one lacks, and can choose the wrong order."], "values": {"mean_charges_e": {"V": 0.88, "Si": -1.19, "As": -1.18}, "mean_basin_volumes_Å3": {"V": 10.8, "Si": 15.0, "As": 22.4}}, "structure": {"cell": {"a": 9.477, "c": 4.589}, "sites": [["V", "16k", 0.0829, 0.2158, 0], ["Si", "4a", 0, 0, 0.25], ["As", "8h", 0.1505, 0.6505, 0]], "relaxed_in": "r²SCAN", "starting_structure": "a guess, made by putting other elements into another crystal's structure, and relaxing or resizing it with learned potentials"}, "ground_state": {"method": "r²SCAN", "program": "our DFT code", "energy_above_hull_meV_per_atom": 45, "magnetic_order": "antiferromagnetic"}, "run_times": {"this_property": ["Our DFT code, r²SCAN single point with Bader charges (14 atoms, 648 k-points, spin-polarised): 54 s on 16 vCPUs (AMD EPYC)."]}}